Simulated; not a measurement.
{"property": "how strain changes a point defect's energies", "host": "zinc-blende AlAs", "formula": "AlAs", "defect": "Cr on a site of Al", "symbol": "Cr_Al", "method": "Plane-wave PAW DFT, in a supercell of 256 sites with one k-point away from Γ, Gaussian smearing of 0.01 eV and no symmetry, at 0 K and without vibrations, dispersion or spin–orbit coupling. Each charge starts from its own lowest site, structure and spin, which a search of many sites, rebonded shapes and random moves had found in r²SCAN and HSE06, without strain. HSE06 relaxed the atoms to 0.005 eV/Å without strain, and to 0.01 at each strain of the series. DD-r²SCAN and r²SCAN each moved the atoms again, without strain. Each method has its own lattice and elastic constants, and its cutoff's middle is 390 eV in HSE06, 570 eV in DD-r²SCAN and 570 eV in r²SCAN. DD-r²SCAN is a dielectric-dependent global hybrid on r²SCAN, whose 12.1% of exact exchange is the inverse of r²SCAN's optical permittivity. G₀W₀ gives only the slope of the host's gap, on r²SCAN's orbitals and lattice and among 6×6×6 k-points. Each relaxed cell was searched for lower electronic states, with an open shell's net spin held. A strained one starts from the unstrained structure and magnetic order, so another form may come lower under strain. Dipoles come from the stress less the perfect supercell's, averaged over the defect's own symmetry. Charged formation energies have Kumagai and Oba's correction, with r²SCAN's static permittivity and its slope in the strain. Their dipoles take the band edge's own slope, in place of the program's estimated offset.", "known_error": "Against measurements, and as a share of their mean size, HSE06 missed the volumes of 12 dopants in Si, Ge, GaAs and diamond by 20% on average, the pressure shifts of 16 levels in Si, Ge, GaAs and InP by 19%, and the traceless dipoles of 6 defects in Si and diamond by 26%, with every clear sign right. Most of those levels' shifts are largely the band's own. No other host was checked, and so no oxide or nitride.", "definitions": "Strain and stress are positive in tension. The conventional cell's a lies along x and its b in the plane of x and y, and tensors are listed as xx, yy, zz, yz, xz and xy. The elastic dipole is minus the formation energy's slope in the strain, with the atoms' chemical potentials fixed. The relaxation volume is that energy's slope in the pressure, where 1 Å³ is 6.24 meV/GPa. It's the crystal's change of volume at a fixed number of sites. An atom's listed neighbours are only its nearest, and may leave out bonds that are over about a tenth longer. A charged defect's values depend on where its electrons go, and have the Fermi level tied to the valence band's top unless they name the conduction band. Where a strain splits either edge, dipoles and slopes take its mean, while the series takes the highest valence state and the lowest conduction one. Under biaxial strain the crystal is a film on the named plane with a free face, and under uniaxial stress a bar along the named direction with free sides, both by linear elasticity. Slopes are for the printed orientation under each equivalent plane or direction. The series takes at each sign the one that lowers the energy most, as if the defect could turn. Each charge is oriented and turned by itself, so the difference of two charges' printed slopes needn't be a level's.", "notes": [], "host_crystal": {"space_group": "F-43m", "a_b_c_Å": {"HSE06": [5.683, 5.683, 5.683], "DD-r²SCAN": [5.667, 5.667, 5.667], "r²SCAN": [5.679, 5.679, 5.679]}, "volume_per_atom_Å3": {"HSE06": 22.94, "DD-r²SCAN": 22.76, "r²SCAN": 22.89}, "bulk_modulus_GPa": {"HSE06": 76, "DD-r²SCAN": 78, "r²SCAN": 76}, "elastic_constants_in_HSE06_GPa": {"C11": 116, "C12": 55, "C44": 57}, "band_gap_eV": {"HSE06": 2.09, "DD-r²SCAN": 2.34, "r²SCAN": 1.81}, "gap_under_pressure_meV_per_GPa": {"HSE06": -21.4, "DD-r²SCAN": -18.4, "r²SCAN": -19.6, "G₀W₀": -13.2}, "dipole_to_add_per_unit_charge_for_the_conduction_band_in_HSE06_eV": [-1.6, -1.6, -1.6, 0.0, 0.0, 0.0]}, "states": [{"charge": 1, "net_spin_μB": 2, "structure_in_HSE06": {"point_group_within_0.04_Å": "-43m", "in_words": "One Cr has 4 As at 2.45 Å, and lies on a site of Al, which in the perfect crystal has 4 neighbours at a mean 2.46 Å. The largest moments, in μB, are 3.12 on Cr, -0.16 on As, -0.16 on As and -0.16 on As.", "nearest_atoms_Å": ["Cr 0.00 0.00 0.00", "As -1.42 -1.42 -1.42", "As 1.42 1.42 -1.42", "As 1.42 -1.42 1.42", "As -1.42 1.42 1.42"]}, "Bader_charges_and_volumes_in_HSE06": "Cr +1.01 e and 14.6 Å³; the perfect host's Al +2.07 e and 7.4 Å³; the perfect host's As -2.07 e and 38.5 Å³", "elastic_dipole_eV": {"HSE06": [0.2, 0.2, 0.2, 0.0, 0.0, 0.0], "DD-r²SCAN": [0.1, 0.1, 0.1, 0.0, 0.0, 0.0], "r²SCAN": [-0.4, -0.4, -0.4, 0.0, 0.0, 0.0]}, "relaxation_volume_Å3": {"HSE06": 0.5, "DD-r²SCAN": 0.2, "r²SCAN": -0.8}, "relaxation_volume_with_the_Fermi_level_at_the_conduction_band_Å3": {"HSE06": -3.0, "DD-r²SCAN": -2.8, "r²SCAN": -3.9}, "slopes_of_the_formation_energy": {"meV_per_%_of_biaxial_strain": {"(0 0 1), (0 1 0), (1 0 0)": {"HSE06": -2, "DD-r²SCAN": -1, "r²SCAN": 4}}, "meV_per_%_of_strain_under_uniaxial_stress": {"[1 1 0], [1 -1 0], [1 0 -1], [0 1 1], [0 1 -1], [1 0 1]": {"HSE06": -1, "DD-r²SCAN": 0, "r²SCAN": 2}}}}, {"charge": 0, "net_spin_μB": 3, "structure_in_HSE06": {"point_group_within_0.04_Å": "mm2", "in_words": "One Cr has 4 As at 2.47 to 2.49 Å, and lies on a site of Al, which in the perfect crystal has 4 neighbours at a mean 2.46 Å. The largest moments, in μB, are 3.31 on Cr.", "nearest_atoms_Å": ["Cr 0.00 0.00 0.00", "As 1.50 1.26 -1.50", "As -1.50 1.26 1.50", "As -1.39 -1.52 -1.39", "As 1.39 -1.52 1.39"]}, "Bader_charges_and_volumes_in_HSE06": "Cr +1.05 e and 14.7 Å³", "elastic_dipole_eV": {"HSE06": [1.6, -1.2, 1.6, 0.0, -3.2, 0.0], "DD-r²SCAN": [1.6, -1.1, 1.6, 0.0, -3.2, 0.0], "r²SCAN": [1.2, -1.4, 1.2, 0.0, -3.1, 0.0]}, "relaxation_volume_Å3": {"HSE06": 1.4, "DD-r²SCAN": 1.4, "r²SCAN": 0.7}, "slopes_of_the_formation_energy": {"meV_per_%_of_biaxial_strain": {"(0 0 1), (1 0 0)": {"HSE06": 11, "DD-r²SCAN": 10, "r²SCAN": 14}, "(0 1 0)": {"HSE06": -42, "DD-r²SCAN": -42, "r²SCAN": -38}}, "meV_per_%_of_strain_under_uniaxial_stress": {"[1 1 0], [1 -1 0], [0 1 1], [0 1 -1]": {"HSE06": 5, "DD-r²SCAN": 5, "r²SCAN": 7}, "[1 0 -1]": {"HSE06": -53, "DD-r²SCAN": -53, "r²SCAN": -50}, "[1 0 1]": {"HSE06": 12, "DD-r²SCAN": 12, "r²SCAN": 13}}}}, {"charge": -1, "net_spin_μB": 4, "structure_in_HSE06": {"point_group_within_0.04_Å": "-42m", "in_words": "One Cr has 4 As at 2.52 Å, and lies on a site of Al, which in the perfect crystal has 4 neighbours at a mean 2.46 Å. The largest moments, in μB, are 3.70 on Cr.", "nearest_atoms_Å": ["Cr 0.00 0.00 0.00", "As -1.39 -1.49 -1.48", "As 1.39 1.48 -1.48", "As 1.39 -1.49 1.48", "As -1.39 1.48 1.49"]}, "Bader_charges_and_volumes_in_HSE06": "Cr +0.98 e and 15.7 Å³", "elastic_dipole_eV": {"HSE06": [-0.5, 3.7, 3.7, 0.0, 0.0, 0.0], "DD-r²SCAN": [-0.6, 3.8, 3.8, 0.0, 0.0, 0.0], "r²SCAN": [-1.2, 3.2, 3.2, 0.0, 0.0, 0.0]}, "relaxation_volume_Å3": {"HSE06": 4.9, "DD-r²SCAN": 4.8, "r²SCAN": 3.6}, "relaxation_volume_with_the_Fermi_level_at_the_conduction_band_Å3": {"HSE06": 8.3, "DD-r²SCAN": 7.7, "r²SCAN": 6.8}, "slopes_of_the_formation_energy": {"meV_per_%_of_biaxial_strain": {"(0 0 1), (0 1 0)": {"HSE06": 3, "DD-r²SCAN": 4, "r²SCAN": 11}, "(1 0 0)": {"HSE06": -79, "DD-r²SCAN": -80, "r²SCAN": -76}}, "meV_per_%_of_strain_under_uniaxial_stress": {"[1 1 0], [1 -1 0], [1 0 -1], [1 0 1]": {"HSE06": 2, "DD-r²SCAN": 2, "r²SCAN": 5}, "[0 1 1], [0 1 -1]": {"HSE06": -38, "DD-r²SCAN": -40, "r²SCAN": -37}}}}], "levels": [{"transition": "(+1/0)", "above_the_valence_band_eV": {"HSE06": 0.35, "DD-r²SCAN": 0.49, "r²SCAN": 0.42}, "growth_of_its_distance_from_the_valence_band_meV_per_GPa": {"HSE06": 6, "DD-r²SCAN": 8, "r²SCAN": 9}, "growth_of_its_distance_from_the_conduction_band_meV_per_GPa": {"HSE06": -27, "DD-r²SCAN": -26, "r²SCAN": -29}}, {"transition": "(0/-1)", "above_the_valence_band_eV": {"HSE06": 0.99, "DD-r²SCAN": 1.19, "r²SCAN": 1.06}, "growth_of_its_distance_from_the_valence_band_meV_per_GPa": {"HSE06": 22, "DD-r²SCAN": 21, "r²SCAN": 18}, "growth_of_its_distance_from_the_conduction_band_meV_per_GPa": {"HSE06": -43, "DD-r²SCAN": -39, "r²SCAN": -38}}], "agreement_of_the_methods": "Each of the defect's volumes and slopes has 3 methods. Of the 16 that aren't close to zero, they differ on the sign of 1 (the volume of the charge +1), and their range is a median 17% of the largest size. They agree on the order of the charges' volumes.", "series_in_HSE06": {"hydrostatic_pressure": {"volume_change_%": [-1.5, 0.0, 1.5], "pressure_GPa": [1.17, 0.0, -1.1], "band_gap_eV": [2.066, 2.091, 2.114], "charge_+1": {"change_in_formation_energy_meV": [4, 0, -4], "the_same_at_the_conduction_band_meV": [-22, 0, 19], "mean_distance_from_Cr_to_its_4_nearest_As_Å": [2.438, 2.453, 2.468]}, "charge_0": {"change_in_formation_energy_meV": [9, 0, -10], "mean_distance_from_Cr_to_its_4_nearest_As_Å": [2.466, 2.48, 2.494]}, "charge_-1": {"change_in_formation_energy_meV": [34, 0, -36], "mean_distance_from_Cr_to_its_4_nearest_As_Å": [2.505, 2.519, 2.534]}, "(+1/0)_above_the_valence_band_eV": [0.351, 0.346, 0.339], "(0/-1)_above_the_valence_band_eV": [1.012, 0.988, 0.962]}, "biaxial_strain_on_(0 0 1)_unless_another_is_named": {"strain_%": [-2.0, -1.0, 0.0, 1.0, 2.0], "stress_GPa": [-2.53, -1.23, 0.0, 1.15, 2.24], "volume_change_per_unit_strain": 1.05, "band_gap_eV": [1.918, 2.006, 2.091, 1.98, 1.877], "rise_of_the_valence_top_beyond_its_mean_slope_meV": [76, 36, 0, 65, 129], "what_spin–orbit_coupling_would_add_to_that_rise_meV": [1, 0, 0, -27, -43], "charge_+1": {"change_in_formation_energy_meV": [63, 34, 0, 59, 109], "the_same_at_the_conduction_band_meV": [-110, -51, 0, -52, -105], "mean_distance_from_Cr_to_its_4_nearest_As_Å": [2.434, 2.443, 2.453, 2.464, 2.475]}, "charge_0": {"plane": ["(0 0 1)", "(0 0 1)", null, "(0 1 0)", "(0 1 0)"], "change_in_formation_energy_meV": [-103, -37, 0, -44, -91], "mean_distance_from_Cr_to_its_4_nearest_As_Å": [2.459, 2.47, 2.48, 2.489, 2.499]}, "charge_-1": {"plane": ["(0 0 1)", "(0 0 1)", null, "(1 0 0)", "(1 0 0)"], "change_in_formation_energy_meV": [-95, -42, 0, -146, -292], "mean_distance_from_Cr_to_its_4_nearest_As_Å": [2.498, 2.508, 2.519, 2.528, 2.536]}, "(+1/0)_above_the_valence_band_eV": [0.179, 0.275, 0.346, 0.243, 0.146], "(0/-1)_above_the_valence_band_eV": [0.996, 0.983, 0.988, 0.886, 0.787]}, "uniaxial_stress_along_[1 1 0]_unless_another_is_named": {"strain_%": [-1.0, 0.0, 1.0], "stress_GPa": [-1.19, 0.0, 1.14], "volume_change_per_unit_strain": 0.51, "band_gap_eV": [2.005, 2.091, 2.03], "rise_of_the_valence_top_beyond_its_mean_slope_meV": [62, 0, 31], "what_spin–orbit_coupling_would_add_to_that_rise_meV": [-25, 0, -3], "charge_+1": {"change_in_formation_energy_meV": [61, 0, 28], "the_same_at_the_conduction_band_meV": [-25, 0, -33], "mean_distance_from_Cr_to_its_4_nearest_As_Å": [2.448, 2.453, 2.459]}, "charge_0": {"direction": ["[1 0 1]", null, "[1 0 -1]"], "change_in_formation_energy_meV": [-14, 0, -54], "mean_distance_from_Cr_to_its_4_nearest_As_Å": [2.475, 2.48, 2.484]}, "charge_-1": {"direction": ["[1 1 0]", null, "[0 1 1]"], "change_in_formation_energy_meV": [-69, 0, -71], "mean_distance_from_Cr_to_its_4_nearest_As_Å": [2.514, 2.519, 2.523]}, "(+1/0)_above_the_valence_band_eV": [0.271, 0.346, 0.264], "(0/-1)_above_the_valence_band_eV": [0.932, 0.988, 0.97]}}, "run_times": ["HSE06 relaxation and search for lower states of the perfect supercell, in the DFT code (256 atoms): 62 s on one H200.", "HSE06 relaxation and search for lower states, in the DFT code, 3 runs (256 atoms): 76 to 135 s each on one H100.", "HSE06 relaxations and searches for lower states under strain of the perfect supercell, in the DFT code, 4 runs (256 atoms): 112 to 215 s each on one H200.", "HSE06 relaxations and searches for lower states under strain of the perfect supercell, in the DFT code, 4 runs (256 atoms): 128 to 234 s each on one H100.", "HSE06 relaxations and searches for lower states under strain, in the DFT code, 3 runs (256 atoms): 520 to 754 s each on one H100.", "DD-r²SCAN relaxation and search for lower states of the perfect supercell, in the DFT code (256 atoms): 118 s on one H200.", "DD-r²SCAN relaxation and search for lower states, in the DFT code, 3 runs (256 atoms): 140 to 198 s each on one H100.", "r²SCAN relaxation and search for lower states of the perfect supercell, in the DFT code (256 atoms): 209 s on 32 vCPUs (AMD EPYC).", "r²SCAN relaxation and search for lower states, in the DFT code, 3 runs (256 atoms): 708 to 1,052 s each on 32 vCPUs (AMD EPYC 9755)."]}